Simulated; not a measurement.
{"material": "I-42m Cu₂CdGeSe₄(001) on I-42d ZnGeAs₂(100)", "family": "junctions of semiconductors and insulators", "design": {"substrate": "ZnGeAs2", "film": "Cu2CdGeSe4", "fit": 1}, "method": "One abrupt interface between two stoichiometric slabs in vacuum, at 0 K, with the film strained to the substrate. Indices are on the axes of each space group's standard setting. Each crystal was relaxed beforehand in r²SCAN+rVV10 in VASP. The learned potential PET-MAD ranked its faces and endings, and with D3 chose the arrangement, and but for magnetic metals and some other magnets set the film's thinning and inner displacements and each slab's far face, which DFT holds as they are. r²SCAN+rVV10 in our DFT code (PAW, 480 eV, dipole correction) relaxed up to 6 Å on each side of the interface, and the same atoms of each slab alone, for up to three pairs of endings. The values are those of the pair with the highest work of separation less the cost of its two cuts, which is the potential's less what the bare slabs gain in DFT. Band edges are those of the unstrained bulk crystals in HSE06, plus any spin–orbit shift from r²SCAN in VASP, lined up by the atoms' potentials in each slab's middle, and followed to the interface along any field there.", "check_against_measurements": {"summary": "The valence offsets were compared with published measurements on 103 pairs, whatever face was measured, and the conduction offsets on 40, many of them derived from measured gaps. They were 0.91 and 0.93 eV off (root mean square). Half of the valence offsets were within 0.38 eV, but 19 missed by over 1 eV, and the worst by 3.9 eV. Sorted afterwards, those with a face that is said to be made neutral by a partly filled plane, or with a warning of a field, did no better than predicting no change, and those with a gap of over 6 eV were about 1.2 eV off. The work and the dipole are unchecked. About a fifth of the library was added after this comparison: most of its magnets, ordered alloys and semimetals, every crystal of over 24 atoms, and those with Pr, Nd or a noble gas.", "properties": {"valence offset": {"bar": "missed, with a mean error in a change of 0.92 eV, against a bar of 0.35 and 1.76 for predicting no change", "least_change_taken_as_resolved": "0.95 eV"}, "conduction offset": {"bar": "missed, with a mean error in a change of 0.70 eV, against a bar of 0.35 and 1.42 for predicting no change", "least_change_taken_as_resolved": "0.95 eV"}}}, "warnings": ["Nothing tests how far the two crystals would react in time, or whether this interface could be grown. Other faces, endings or oxygen contents can give very different values."], "caution": "Some of these results are doubtful; see the notes after them.", "substrate": {"formula": "ZnGeAs2", "space_group": "I-42d", "lattice_lengths_A": [5.655, 5.655, 11.166], "face": "(100)", "cells_in_the_ending": 1, "outer_planes_before_relaxing": "ZnGe, As₄ at 1.4 Å, Zn₂Ge₂ at 2.8 Å (the cut goes through a plane of Zn₂Ge₂, and leaves it partly filled, with ZnGe)", "on_the_relaxed_bare_face": "each element's outermost atom lies at a depth of 0.0 Å for Ge, 1.3 Å for Zn and 1.5 Å for As", "hse06_gap_eV": 1.02, "r2scan_rvv10_gap_without_spin_orbit_coupling_eV": 0.65, "spin_orbit_coupling_included": true, "bare_ionisation_energy_eV": 4.57, "bare_electron_affinity_eV": 3.55}, "film": {"formula": "Cu2CdGeSe4", "space_group": "I-42m", "lattice_lengths_A": [5.754, 5.754, 11.037], "face": "(001)", "cells_in_the_ending": 1, "outer_planes_before_relaxing": "Cu, Se₂ at 1.3 Å, CdGe at 2.8 Å (the cut goes through a plane of Cu₂, and leaves it partly filled, with Cu)", "on_the_relaxed_bare_face": "each element's outermost atom lies at a depth of 0.0 Å for Cu, 0.1 Å for Se, 1.6 Å for Cd and 1.7 Å for Ge", "note": "The lattice lengths are the unstrained crystal's, and the bare levels the strained film's.", "hse06_gap_eV": 0.83, "r2scan_rvv10_gap_without_spin_orbit_coupling_eV": 0.17, "spin_orbit_coupling_included": true, "bare_ionisation_energy_eV": 5.25, "bare_electron_affinity_eV": 4.42}, "fit": "2 cells of Cu₂CdGeSe₄(001) on 1 of ZnGeAs₂(100), with [010] along [010], in 63.1 Å² and 128 atoms; the film is strained by −1.7% and −3.0% in the plane and +3.3% along its normal", "values": {"valence_offset_eV": -0.99, "conduction_offset_eV": -1.18, "work_of_separation_J_per_m2": 1.09, "shortest_distance_across_A": 2.31, "interface_dipole_eV": -0.31, "alignment": "a broken gap (type III), with the lower conduction edge in Cu₂CdGeSe₄ and the higher valence edge in ZnGeAs₂"}, "standard_errors": {"valence_offset_eV": 0.2, "conduction_offset_eV": 0.2, "interface_dipole_eV": 0.2}, "definitions": {"valence_offset_eV": "The film's valence edge less the substrate's.", "conduction_offset_eV": "The film's conduction edge less the substrate's.", "work_of_separation_J_per_m2": "The energy to part the interface into two relaxed slabs, with the film still strained.", "shortest_distance_across_A": "The shortest distance between an atom of the substrate and one of the film.", "interface_dipole_eV": "How far joining raises the film's levels against the substrate's, from where a common vacuum level puts them.", "standard_errors": "Rough allowances for tied endings, a field in a slab, charge in r²SCAN's bands or a semimetal's gap on the k-mesh. They aren't statistical, and leave out the method's own error."}, "search": ["the learned potential PET-MAD, with D3's dispersion, relaxed 32 placings of 2 pairs of endings, and has a work of separation of 1.12 J/m² for this one", "ZnGeAs₂ ends, before relaxing and in one cell of its face, in ZnGe, As₄ at 1.4 Å, Zn₂Ge₂ at 2.8 Å (the cut goes through a plane of Zn₂Ge₂, and leaves it partly filled, with ZnGe)", "Cu₂CdGeSe₄ ends, before relaxing and in one cell of its face, in Cu, Se₂ at 1.3 Å, CdGe at 2.8 Å (the cut goes through a plane of Cu₂, and leaves it partly filled, with Cu)"], "other_endings": ["in the same DFT with ZnGeAs₂ ending in As₂, Zn₂Ge₂ at 1.4 Å, As₄ at 2.8 Å (the cut goes through a plane of As₄, and leaves it partly filled, with As₂), which ranks 0.53 J/m² behind: valence offset +0.07 eV, conduction offset −0.13 eV, dipole +0.30 eV and work of separation 0.48 J/m², with a bare ionisation energy of 5.01 eV for ZnGeAs₂ and Cu–As nearest across (its joined cell's furthest atom, of Zn, moved 0.99 Å; less sure, for a rearranged bare slab)"], "bonding": "shortest distance across 2.31 Å (Cu–As, the film's atom first); contacts within 1.17 times their covalent radii and 0.7 Å of both atoms' shortest: Cu–As 6.3 per nm² at 2.31–2.35 Å, Se–Zn 3.2 per nm² at 2.56–2.58 Å, Se–Ge 3.2 per nm² at 2.58–2.59 Å", "structure": {"cell_A": [[5.655, 0.0, 0.0], [0.0, 11.166, 0.0], [0.0, 0.0, 60.48]], "symbols": "Zn Ge As As As As Zn Zn Ge Ge As As As As Zn Zn Ge Ge As As As As Zn Zn Ge Ge As As As As Zn Zn Ge Ge As As As As Zn Zn Ge Ge As As As As Zn Zn Ge Ge As As As As Zn Zn Ge Ge As As As As Zn Ge Cu Se Se Cd Ge Se Se Cu Cu Se Se Cd Ge Se Se Cu Cu Se Se Cd Ge Se Se Cu Cu Se Se Cd Ge Se Se Cu Cu Se Se Cd Ge Se Se Cu Cu Se Se Cd Ge Se Se Cu Cu Se Se Cd Ge Se Se Cu Cu Se Se Cd Ge Se Se Cu", "substrate_atoms": 64, "positions_from_the_learned_potential_A": [[0.01, 0.01, 9.44], [5.21, 6.12, 7.93], [4.84, 4.76, 9.85], [1.71, 1.56, 9.57], [0.98, 6.55, 9.89], [4.01, 9.55, 9.73], [2.91, 5.55, 11.2], [0.16, 2.69, 11.11], [2.76, 0.02, 11.15], [5.58, 8.37, 11.23], [1.4, 9.75, 12.62], [4.2, 6.99, 12.68], [4.24, 1.41, 12.56], [1.44, 4.17, 12.61], [0.0, 0.0, 14.02], [2.83, 8.37, 14.02], [0.0, 5.58, 14.02], [2.83, 2.79, 14.02], [4.24, 4.19, 15.43], [1.42, 1.4, 15.44], [1.41, 6.98, 15.44], [4.24, 9.77, 15.44], [2.83, 5.58, 16.85], [5.66, 2.79, 16.85], [2.83, 0.0, 16.85], [0.0, 8.37, 16.85], [1.41, 9.77, 18.26], [4.24, 6.98, 18.26], [4.24, 1.4, 18.26], [1.41, 4.19, 18.27], [0.0, 0.0, 19.68], [2.83, 8.37, 19.68], [5.66, 5.58, 19.68], [2.83, 2.79, 19.68], [4.24, 4.19, 21.09], [1.42, 1.4, 21.09], [1.41, 6.98, 21.09], [4.24, 9.77, 21.1], [2.83, 5.58, 22.51], [0.0, 2.79, 22.51], [2.83, 0.0, 22.51], [0.0, 8.37, 22.51], [1.41, 9.77, 23.92], [4.24, 6.98, 23.92], [4.24, 1.4, 23.92], [1.41, 4.19, 23.92], [5.64, 11.16, 25.33], [2.81, 8.36, 25.34], [0.0, 5.59, 25.35], [2.83, 2.8, 25.34], [4.23, 4.2, 26.75], [1.43, 1.37, 26.72], [1.41, 6.98, 26.76], [4.23, 9.77, 26.72], [2.84, 5.61, 28.22], [0.05, 2.8, 28.11], [2.81, 11.14, 28.16], [5.6, 8.35, 28.15], [1.3, 9.81, 29.57], [4.35, 6.92, 29.6], [4.35, 1.33, 29.54], [1.26, 4.28, 29.57], [2.86, 8.38, 30.73], [2.77, 2.82, 30.61], [2.82, 8.38, 52.55], [1.1, 4.22, 52.48], [4.53, 6.97, 52.49], [2.82, 5.59, 51.01], [5.64, 8.38, 50.92], [4.32, 4.1, 49.4], [1.31, 7.08, 49.4], [5.64, 5.59, 48.09], [2.81, 2.8, 48.11], [4.12, 6.88, 46.78], [1.51, 4.29, 46.78], [5.64, 8.38, 45.25], [2.81, 5.59, 45.25], [1.51, 6.88, 43.71], [4.12, 4.29, 43.71], [2.81, 8.38, 42.39], [5.64, 5.59, 42.41], [1.29, 4.09, 41.08], [4.33, 7.08, 41.08], [2.81, 5.59, 39.55], [5.64, 8.38, 39.55], [4.34, 4.09, 38.01], [1.29, 7.08, 38.01], [0.0, 5.58, 36.71], [2.81, 2.8, 36.71], [4.11, 6.83, 35.4], [1.49, 4.28, 35.37], [5.64, 8.37, 33.97], [2.78, 5.6, 33.84], [1.48, 6.95, 32.36], [4.13, 4.25, 32.26], [0.03, 5.62, 31.03], [2.82, 2.8, 52.55], [1.1, 9.8, 52.48], [4.53, 1.38, 52.49], [2.82, 0.01, 51.01], [5.64, 2.8, 50.92], [4.32, 9.68, 49.4], [1.31, 1.5, 49.4], [5.64, 0.01, 48.09], [2.81, 8.38, 48.11], [4.12, 1.3, 46.78], [1.51, 9.87, 46.78], [5.64, 2.79, 45.25], [2.81, 0.0, 45.25], [1.51, 1.3, 43.71], [4.12, 9.88, 43.71], [2.81, 2.8, 42.39], [5.64, 0.01, 42.41], [1.29, 9.67, 41.08], [4.33, 1.5, 41.08], [2.81, 0.0, 39.55], [5.64, 2.79, 39.55], [4.34, 9.67, 38.01], [1.29, 1.5, 38.01], [5.63, 0.02, 36.71], [2.82, 8.38, 36.71], [4.13, 1.31, 35.37], [1.53, 9.92, 35.4], [5.64, 2.8, 33.86], [2.86, 11.15, 33.85], [1.51, 1.33, 32.28], [4.18, 9.83, 32.36], [5.61, 11.16, 30.98]], "relaxed_positions_A": [[0.01, 0.01, 9.44], [5.21, 6.12, 7.93], [4.84, 4.76, 9.85], [1.71, 1.56, 9.57], [0.98, 6.55, 9.89], [4.01, 9.55, 9.73], [2.91, 5.55, 11.2], [0.16, 2.69, 11.11], [2.76, 0.02, 11.15], [5.58, 8.37, 11.23], [1.4, 9.75, 12.62], [4.2, 6.99, 12.68], [4.24, 1.41, 12.56], [1.44, 4.17, 12.61], [0.0, 0.0, 14.02], [2.83, 8.37, 14.02], [0.0, 5.58, 14.02], [2.83, 2.79, 14.02], [4.24, 4.19, 15.43], [1.42, 1.4, 15.44], [1.41, 6.98, 15.44], [4.24, 9.77, 15.44], [2.83, 5.58, 16.85], [5.66, 2.79, 16.85], [2.83, 0.0, 16.85], [0.0, 8.37, 16.85], [1.41, 9.77, 18.26], [4.24, 6.98, 18.26], [4.24, 1.4, 18.26], [1.41, 4.19, 18.27], [0.0, 0.0, 19.68], [2.83, 8.37, 19.68], [5.66, 5.58, 19.68], [2.83, 2.79, 19.68], [4.24, 4.19, 21.09], [1.42, 1.4, 21.09], [1.41, 6.98, 21.09], [4.24, 9.77, 21.1], [2.83, 5.58, 22.51], [0.0, 2.79, 22.51], [2.83, 0.0, 22.51], [0.0, 8.37, 22.51], [1.41, 9.77, 23.92], [4.24, 6.98, 23.92], [4.24, 1.4, 23.92], [1.41, 4.19, 23.92], [5.64, 11.16, 25.32], [2.81, 8.36, 25.33], [0.0, 5.59, 25.34], [2.83, 2.8, 25.33], [4.23, 4.21, 26.75], [1.43, 1.37, 26.72], [1.4, 6.98, 26.76], [4.22, 9.78, 26.73], [2.84, 5.62, 28.21], [0.05, 2.8, 28.09], [2.81, 11.15, 28.17], [5.6, 8.36, 28.15], [1.3, 9.81, 29.58], [4.35, 6.94, 29.62], [4.34, 1.35, 29.54], [1.27, 4.27, 29.58], [2.85, 8.39, 30.71], [2.77, 2.82, 30.62], [2.82, 8.38, 52.56], [1.1, 4.21, 52.49], [4.54, 6.96, 52.5], [2.82, 5.59, 51.01], [5.65, 8.38, 50.93], [4.32, 4.09, 49.41], [1.32, 7.08, 49.41], [5.65, 5.59, 48.1], [2.82, 2.8, 48.12], [4.12, 6.88, 46.79], [1.51, 4.29, 46.79], [5.65, 8.38, 45.26], [2.82, 5.58, 45.26], [1.51, 6.88, 43.72], [4.13, 4.29, 43.72], [2.82, 8.38, 42.4], [5.65, 5.59, 42.41], [1.29, 4.09, 41.09], [4.34, 7.08, 41.09], [2.82, 5.58, 39.56], [5.65, 8.38, 39.55], [4.34, 4.09, 38.02], [1.3, 7.08, 38.02], [0.0, 5.58, 36.71], [2.81, 2.8, 36.71], [4.12, 6.84, 35.42], [1.49, 4.29, 35.39], [5.65, 8.37, 33.94], [2.78, 5.6, 33.83], [1.47, 6.94, 32.34], [4.15, 4.26, 32.26], [0.04, 5.62, 30.99], [2.82, 2.8, 52.56], [1.1, 9.8, 52.49], [4.54, 1.38, 52.5], [2.82, 0.01, 51.01], [5.65, 2.8, 50.93], [4.32, 9.68, 49.41], [1.32, 1.5, 49.41], [5.65, 0.01, 48.1], [2.82, 8.38, 48.12], [4.12, 1.3, 46.79], [1.51, 9.87, 46.79], [5.65, 2.79, 45.26], [2.82, 0.0, 45.26], [1.51, 1.3, 43.72], [4.13, 9.87, 43.72], [2.82, 2.8, 42.4], [5.65, 0.0, 42.41], [1.29, 9.67, 41.09], [4.34, 1.5, 41.09], [2.82, 0.0, 39.56], [5.65, 2.79, 39.55], [4.34, 9.67, 38.02], [1.3, 1.5, 38.02], [5.64, 0.01, 36.71], [2.82, 8.38, 36.71], [4.13, 1.31, 35.39], [1.52, 9.9, 35.41], [5.64, 2.8, 33.86], [2.86, 11.16, 33.84], [1.48, 1.31, 32.28], [4.18, 9.84, 32.34], [5.6, 11.16, 30.94]], "largest_force_eV_per_A": 0.045}, "notes_on_the_results": {"known_limit": "Our DFT code often warns that a k-mesh, which is shifted off Γ, lacks the crystal's symmetry. For 107 bulk crystals with that warning, the HSE06 gaps were within 0.1 eV of VASP's. Its effect on the slabs is untested. ", "warnings": ["ZnGeAs₂'s bare levels, and so the dipole, are those of its partly filled plane, and may be far from a real surface's. So may the line-up, where the crystals hardly bond.", "Cu₂CdGeSe₄'s bare levels, and so the dipole, are those of its partly filled plane, and may be far from a real surface's. So may the line-up, where the crystals hardly bond.", "In r²SCAN's narrower gaps the two crystals' bands overlap, so charge that passes between them may make the offsets too small.", "Alone, the slab of Cu₂CdGeSe₄ has rearranged, moving an atom of Cu by 1.2 Å. Its bare levels are that slab's, and the work is measured against it."]}, "run_times": ["structure search with the learned potential PET-MAD and D3 (128 atoms): 283 s on 16 vCPUs (AMD EPYC).", "r²SCAN+rVV10 potentials and edges of a bulk crystal in our DFT code, 2 runs (8 atoms): 7 to 15 s each on 16 vCPUs (AMD EPYC, Intel Xeon).", "HSE06 band edges of a bulk crystal in our DFT code, 2 runs (8 atoms): 19 to 28 s each on 16 vCPUs (AMD EPYC, Intel Xeon).", "r²SCAN+rVV10 relaxation of a slab in our DFT code, 5 runs (64 to 128 atoms): 128 to 846 s each on 16 vCPUs (Intel Xeon).", "r²SCAN+rVV10 single point of a slab in our DFT code, 5 runs (64 to 128 atoms): 39 to 391 s each on 16 vCPUs (AMD EPYC, Intel Xeon)."]}